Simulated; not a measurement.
{"material": "I4/mcm Ta₂Si(101) on I4₁/amd BaCu₂O₂(112)", "family": "metals on semiconductors and insulators", "design": {"substrate": "BaCu2O2", "film": "Ta2Si", "fit": 1}, "method": "One abrupt interface between two stoichiometric slabs in vacuum, at 0 K, with the film strained to the substrate. Indices are on the axes of each space group's standard setting. Each crystal was relaxed beforehand in r²SCAN+rVV10 in VASP. The learned potential PET-MAD ranked its faces and endings, and with D3 chose the arrangement, and but for magnetic metals and some other magnets set the film's thinning and inner displacements and each slab's far face, which DFT holds as they are. r²SCAN+rVV10 in our DFT code (PAW, 480 eV, dipole correction) relaxed up to 6 Å on each side of the interface, and the same atoms of each slab alone, for up to three pairs of endings. The values are those of the pair with the highest work of separation less the cost of its two cuts, which is the potential's less what the bare slabs gain in DFT. Band edges are those of the unstrained bulk crystals in HSE06, plus any spin–orbit shift from r²SCAN in VASP, lined up by the atoms' potentials in each slab's middle, and followed to the interface along any field there.", "check_against_measurements": {"summary": "The barriers were compared with published measurements on 249 pairs, whatever face was measured and with a pair's two barriers related by its measured gap, and were 0.45 eV off for electrons and 0.53 for holes (root mean square), with the largest misses on wide gaps. Their differences between two substrates under one metal beat predicting none, though for electrons only narrowly without the gaps of over 5 eV, but those between two metals on one substrate didn't: they were 0.44 eV off against 0.38, though 70% of those measured at 0.2 eV or more had the right sign. The works were compared with those of 62 pairs, mostly from liquid drops on ceramics or glass and then raised by 28% (the median by which the solid metals' calculated surface energies exceed their liquids' measured surface tensions), and were 0.76 J/m² too high on average, most of all on nitrides, SiC and diamond, and their differences were worse than predicting none (1.04 against 0.54 J/m²). The dipole is unchecked. Where two metals' barriers were calculated to differ by 0.65 eV or more, the measured difference was typically a third of that, so a ranking of metals is the calculation's, and may not hold in real contacts. The 25 electron barriers that were calculated at 0.6 eV or less, with 1.5 eV or more for holes, were 0.5 eV too low on average. About a fifth of the library was added after this comparison: most of its magnets, ordered alloys and semimetals, every crystal of over 24 atoms, and those with Pr, Nd or a noble gas. Eleven electron barriers with those metals, seven of them Cr's, were then 0.77 eV off, or 0.43 without Cr on BN, which was 2.2 eV too low. Three more were stopped unfinished.", "properties": {"electron barrier": {"bar": "missed, with an error in a change of substrate of 0.63 eV, against a bar of 0.40 and 1.31 for predicting no change", "least_change_taken_as_resolved": "0.65 eV"}, "hole barrier": {"bar": "missed, with an error in a change of substrate of 0.80 eV, against a bar of 0.40 and 1.71 for predicting no change", "least_change_taken_as_resolved": "0.8 eV"}}, "failed": {"a barrier's change between two metals on one substrate": "an error of 0.44 eV, against a bar of 0.40 and 0.38 for predicting no change", "work of separation": "an error in a change of 1.04 J/m², against a bar of 0.45 and 0.54 for predicting no change"}}, "known_limit": "Against measurements of liquid metals on crystals with a gap, this method's works of separation did worse than predicting no change. They are those of ideal, clean faces, and can be many times the measured ones, above all on diamond, SiC and nitrides. Our DFT code often warns that a k-mesh, which is shifted off Γ, lacks the crystal's symmetry. For 107 bulk crystals with that warning, the HSE06 gaps were within 0.1 eV of VASP's. Its effect on the slabs is untested.", "warnings": ["Nothing tests how far the two crystals would react in time, or whether this interface could be grown. Other faces, endings or oxygen contents can give very different values."], "caution": "Some of these results are doubtful; see the notes after them.", "substrate": {"formula": "BaCu2O2", "space_group": "I4_1/amd", "lattice_lengths_A": [5.693, 5.693, 10.027], "face": "(112)", "cells_in_the_ending": 1, "outer_planes_before_relaxing": "CuO₂, Ba₂Cu₂ at 1.6 Å (the cut goes through a plane of Cu₂O₄, and leaves it partly filled, with CuO₂)", "on_the_relaxed_bare_face": "each element's outermost atom lies at a depth of 0.0 Å for Cu, 0.0 Å for O and 1.2 Å for Ba", "hse06_gap_eV": 2.58, "r2scan_rvv10_gap_without_spin_orbit_coupling_eV": 1.58, "spin_orbit_coupling_included": true, "bare_ionisation_energy_eV": 5.71, "bare_electron_affinity_eV": 3.13}, "film": {"formula": "Ta2Si", "space_group": "I4/mcm", "lattice_lengths_A": [6.152, 6.152, 5.042], "face": "(101)", "cells_in_the_ending": 1, "outer_planes_before_relaxing": "Ta, Si at 0.3 Å, Ta at 0.7 Å, Ta at 1.9 Å", "on_the_relaxed_bare_face": "each element's outermost atom lies at a depth of 0.0 Å for Si and 0.0 Å for Ta", "note": "The lattice lengths are the unstrained crystal's, and the bare levels the strained film's.", "bare_work_function_eV": 4.1}, "fit": "2 cells of Ta₂Si(101) on 1 of BaCu₂O₂(112), with [010] along [11-1], in 51.8 Å² and 96 atoms; the film is strained by +4.5% and +1.2% in the plane and −1.7% along its normal", "values": {"electron_barrier_eV": 0.43, "hole_barrier_eV": 2.15, "work_of_separation_J_per_m2": 2.75, "shortest_distance_across_A": 1.89, "interface_dipole_eV": 0.54}, "standard_errors": {}, "definitions": {"electron_barrier_eV": "The substrate's conduction edge less the Fermi level.", "hole_barrier_eV": "The Fermi level less the substrate's valence edge.", "work_of_separation_J_per_m2": "The energy to part the interface into two relaxed slabs, with the film still strained.", "shortest_distance_across_A": "The shortest distance between an atom of the substrate and one of the film.", "interface_dipole_eV": "How far joining raises the film's levels against the substrate's, from where a common vacuum level puts them."}, "search": ["the learned potential PET-MAD, with D3's dispersion, relaxed 32 placings, and has a work of separation of 2.92 J/m² for this one", "BaCu₂O₂ ends, before relaxing and in one cell of its face, in CuO₂, Ba₂Cu₂ at 1.6 Å (the cut goes through a plane of Cu₂O₄, and leaves it partly filled, with CuO₂)", "Ta₂Si ends, before relaxing and in one cell of its face, in Ta, Si at 0.3 Å, Ta at 0.7 Å, Ta at 1.9 Å"], "other_endings": [], "bonding": "shortest distance across 1.89 Å (Ta–O, the film's atom first); contacts within 1.17 times their covalent radii and 0.7 Å of both atoms' shortest: Ta–O 5.8 per nm² at 1.89–2.20 Å, Si–Cu 3.9 per nm² at 2.46–2.57 Å, Ta–Cu 5.8 per nm² at 2.63–2.79 Å, Ta–Ba 1.9 per nm² at 3.74 Å", "structure": {"cell_A": [[6.429, 0.0, 0.0], [0.0, 8.051, 0.0], [0.0, 0.0, 43.2]], "symbols": "O Cu O Ba Ba Cu Cu O O Cu Cu O O Ba Ba Cu Cu O O Cu Cu O O Ba Ba Cu Cu O O Cu Cu O O Ba Ba Cu Cu O O Cu Cu O O Ba Ba Cu Cu O O Cu Cu O O Ba Ba Cu Cu O Cu O Ta Si Ta Ta Si Ta Ta Si Ta Ta Si Ta Ta Si Ta Ta Si Ta Ta Si Ta Ta Si Ta Ta Si Ta Ta Si Ta Ta Si Ta Ta Si Ta", "substrate_atoms": 60, "positions_from_the_learned_potential_A": [[5.76, 6.01, 6.81], [0.6, 4.77, 6.67], [2.1, 3.77, 6.73], [3.59, 5.54, 7.83], [0.25, 7.87, 8.1], [6.06, 3.55, 8.4], [1.83, 2.73, 8.15], [1.63, 1.83, 9.71], [4.84, 3.99, 9.74], [3.14, 0.82, 9.73], [6.22, 5.23, 10.12], [4.72, 7.98, 9.71], [1.45, 6.06, 9.78], [5.96, 1.96, 11.26], [2.74, 4.03, 11.23], [1.25, 7.08, 11.27], [4.45, 6.96, 11.21], [4.12, 6.04, 12.77], [0.9, -0.0, 12.77], [5.65, 5.03, 12.84], [2.43, 1.01, 12.84], [0.74, 4.03, 12.9], [3.96, 2.01, 12.9], [2.08, 6.04, 14.41], [5.3, -0.0, 14.41], [3.69, 3.02, 14.41], [0.48, 3.02, 14.41], [0.21, 2.01, 15.91], [3.42, 4.03, 15.91], [1.74, 1.01, 15.98], [4.95, 5.03, 15.98], [3.26, -0.0, 16.04], [0.05, 6.04, 16.04], [4.6, 2.01, 17.55], [1.39, 4.03, 17.55], [6.21, 7.04, 17.55], [3.0, 7.04, 17.55], [2.73, 6.04, 19.05], [5.94, -0.0, 19.05], [4.26, 5.03, 19.11], [1.04, 1.01, 19.11], [5.78, 4.03, 19.18], [2.57, 2.01, 19.18], [0.7, 6.09, 20.71], [3.89, 8.01, 20.62], [2.28, 3.02, 20.66], [5.67, 2.97, 20.65], [5.47, 1.99, 22.17], [1.99, 4.11, 22.07], [0.45, 0.87, 22.44], [3.56, 5.02, 22.18], [1.81, 7.74, 22.71], [5.03, 6.09, 22.33], [3.4, 1.67, 23.62], [0.03, 4.17, 23.7], [4.6, 6.77, 23.97], [1.17, 7.47, 24.58], [4.04, 7.82, 25.4], [0.67, 1.61, 25.78], [1.88, 3.1, 24.89], [0.59, 0.72, 36.47], [1.67, 6.24, 36.53], [0.66, 3.76, 35.89], [2.71, 2.16, 34.85], [1.68, 7.72, 34.43], [2.74, 5.3, 34.11], [0.63, 3.78, 32.92], [1.68, 1.31, 32.56], [3.84, 2.89, 32.19], [2.72, 5.38, 31.04], [1.67, 2.91, 30.66], [2.71, 0.45, 30.26], [3.87, 2.91, 29.14], [1.68, 4.53, 28.8], [0.66, 2.07, 28.41], [2.83, 0.4, 27.09], [1.61, 6.06, 26.65], [2.57, 3.5, 26.59], [3.81, 4.74, 36.47], [4.89, 2.21, 36.53], [3.88, 7.78, 35.89], [5.92, 6.19, 34.85], [4.9, 3.69, 34.43], [5.95, 1.28, 34.11], [3.84, 7.81, 32.92], [4.89, 5.34, 32.56], [0.62, 6.91, 32.19], [5.93, 1.35, 30.99], [4.88, 6.95, 30.63], [5.94, 4.49, 30.29], [0.61, 6.96, 29.04], [4.9, 0.5, 28.7], [3.77, 6.07, 28.41], [5.89, 4.59, 27.38], [4.91, 2.25, 26.73], [5.72, 7.53, 26.46]], "relaxed_positions_A": [[5.76, 6.01, 6.81], [0.6, 4.77, 6.67], [2.1, 3.77, 6.73], [3.59, 5.54, 7.83], [0.25, 7.87, 8.1], [6.06, 3.55, 8.4], [1.83, 2.73, 8.15], [1.63, 1.83, 9.71], [4.84, 3.99, 9.74], [3.14, 0.82, 9.73], [6.22, 5.23, 10.12], [4.72, 7.98, 9.71], [1.45, 6.06, 9.78], [5.96, 1.96, 11.26], [2.74, 4.03, 11.23], [1.25, 7.08, 11.27], [4.45, 6.96, 11.21], [4.12, 6.04, 12.77], [0.9, 0.0, 12.77], [5.65, 5.03, 12.84], [2.43, 1.01, 12.84], [0.74, 4.03, 12.9], [3.96, 2.01, 12.9], [2.08, 6.04, 14.41], [5.3, 0.0, 14.41], [3.69, 3.02, 14.41], [0.48, 3.02, 14.41], [0.21, 2.01, 15.91], [3.42, 4.03, 15.91], [1.74, 1.01, 15.98], [4.95, 5.03, 15.98], [3.26, 0.0, 16.04], [0.05, 6.04, 16.04], [4.6, 2.01, 17.55], [1.39, 4.03, 17.55], [6.21, 7.04, 17.55], [3.0, 7.04, 17.55], [2.73, 6.04, 19.05], [5.94, 0.0, 19.05], [4.26, 5.03, 19.11], [1.04, 1.01, 19.11], [5.78, 4.03, 19.18], [2.57, 2.01, 19.18], [0.7, 6.1, 20.72], [3.89, 8.01, 20.66], [2.27, 3.02, 20.65], [5.66, 2.96, 20.64], [5.44, 1.95, 22.13], [1.99, 4.11, 22.06], [0.44, 0.87, 22.43], [3.55, 5.01, 22.16], [1.82, 7.76, 22.7], [5.03, 6.06, 22.31], [3.41, 1.68, 23.65], [0.01, 4.14, 23.72], [4.6, 6.77, 23.94], [1.19, 7.57, 24.61], [4.03, 7.76, 25.38], [0.7, 1.69, 25.84], [1.91, 3.16, 24.89], [0.59, 0.71, 36.51], [1.67, 6.24, 36.57], [0.66, 3.76, 35.92], [2.71, 2.16, 34.88], [1.68, 7.71, 34.47], [2.74, 5.3, 34.15], [0.63, 3.78, 32.95], [1.68, 1.31, 32.59], [3.84, 2.88, 32.22], [2.73, 5.35, 31.03], [1.66, 2.91, 30.69], [2.73, 0.45, 30.3], [3.82, 2.91, 29.14], [1.66, 4.54, 28.79], [0.62, 2.09, 28.44], [2.83, 0.4, 27.1], [1.57, 6.08, 26.68], [2.62, 3.54, 26.6], [3.8, 4.74, 36.51], [4.89, 2.21, 36.57], [3.87, 7.78, 35.92], [5.92, 6.18, 34.88], [4.9, 3.69, 34.47], [5.95, 1.27, 34.15], [3.84, 7.81, 32.95], [4.89, 5.34, 32.59], [0.62, 6.91, 32.22], [5.95, 1.3, 31.01], [4.88, 6.94, 30.66], [5.96, 4.49, 30.33], [0.59, 6.98, 29.06], [4.89, 0.51, 28.7], [3.76, 6.1, 28.44], [5.87, 4.6, 27.39], [4.9, 2.25, 26.72], [5.68, 7.56, 26.47]], "largest_force_eV_per_A": 0.053}, "notes_on_the_results": {"warnings": ["BaCu₂O₂'s bare levels, and so the dipole, are those of its partly filled plane, and may be far from a real surface's. So may the line-up, where the crystals hardly bond.", "The joined cell has rearranged, moving an atom of O in BaCu₂O₂ by 1.5 Å, and another search could end elsewhere.", "The crystals have begun to react or mix, and the values include that. These atoms have lost at least half of their shortest bonds to their own crystal, and are bonded to the other: 1 O of BaCu₂O₂ (from Cu to Ta) and 1 Cu of BaCu₂O₂ (from O to Si).", "Alone, the slab of BaCu₂O₂ has rearranged, moving an atom of Cu by 1.2 Å. Its bare levels are that slab's, and the work is measured against it."]}, "run_times": ["structure search with the learned potential PET-MAD and D3 (96 atoms): 243 s on 16 vCPUs (AMD EPYC).", "r²SCAN+rVV10 potentials and edges of a bulk crystal in our DFT code (10 atoms): 6 s on 16 vCPUs (AMD EPYC).", "HSE06 band edges of a bulk crystal in our DFT code (10 atoms): 7 s on 16 vCPUs (AMD EPYC).", "r²SCAN+rVV10 relaxation of a slab in our DFT code, 3 runs (36 to 96 atoms): 37 to 319 s each on 16 vCPUs (AMD EPYC).", "r²SCAN+rVV10 single point of a slab in our DFT code, 3 runs (36 to 96 atoms): 32 to 210 s each on 16 vCPUs (AMD EPYC)."]}